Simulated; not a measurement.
{"subject": "Diffusion of C along the Σ7 (321)[-111] symmetric tilt boundary of Ir (fcc)", "series": ["Solutes and the host's own atoms diffusing along the Σ7 (321)[-111] symmetric tilt boundary of Ir (fcc), in which the moving element changes", "Diffusion of C along grain boundaries of Ir (fcc), in which the boundary changes", "Diffusion of C along the Σ7 (321)[-111] symmetric tilt boundary of metals, in which the host changes"], "method": "Plane-wave PAW r²SCAN, at a cutoff of 570 eV, with no spin–orbit coupling, zero-point energy, tunnelling or entropy. The periodic cell has 144 sites and one defect, 8.6 Å from its images. Its size is fixed, as are the atoms at its second boundary, 12.6 Å away. The perfect crystal's cell has 108 sites, and meshes that are about as dense. A learned potential proposed the defect's forms and the hops between them, some of several atoms at once, within about 4.5 Å of the boundary. An optimiser of ours then relaxed on r²SCAN's forces the forms that might be lowest, and the forms and saddles of the lowest routes, aiming at 0.03 eV/Å, on 5 k-points and with a Gaussian smearing of 0.25 eV. Those runs had no spin. Hops in which atoms pass from site to site in a ring round the cell were left out. Each relaxed hop was traced from end to end, in steps that move no atom by more than about 1 Å, so a short one may have no points but its ends and its top. No frequencies were calculated. Each energy is a single point on 29 k-points, with a search for lower electronic states, extrapolated from a smearing of 0.15 eV. There the program solves a few k-points and interpolates to the rest, and the search's trials take a coarser mesh. The other methods are such single points on r²SCAN's deciding structures, on 29 k-points, scaled to their own volume of Ir: PBEsol (390 eV, lengths × 0.9959) and RPBE (390 eV, lengths × 1.011). Lengths, charges and moments are r²SCAN's. A route is a chain of hops that carries C on without end, at least partly along the named direction, and its migration barrier is its highest point over that defect's lowest form. Each activation energy counts from the lowest state in its own cell, so where the boundary binds the mover it can have a higher one than the crystal and still carry more. An activation energy adds the cost of forming that defect from the lowest state of C in the same cell, with the host's atoms taken from or given to the perfect crystal. C was made to travel only as an interstitial.", "known_errors": "In random cases without a gap, a second search, twice as hard and on another potential, changed the easiest direction's value by 0.03 eV on average (2% of the mean value), and by over 0.1 eV in 4 of 32, and the other direction's by 0.02 eV on average (1% of the mean value), and by over 0.1 eV in 3 of 32. In tests, mostly of metals' grain boundaries, a new search in a cell of about twice the area changed the easiest direction's value by 0.15 eV on average (8% of the mean value), and by over 0.1 eV in 7 of 12, and the other direction's by 0.13 eV on average (6% of the mean value), and by over 0.1 eV in 3 of 11. One ordered boundary or interface at 0 K isn't a real one, which is more disordered and has many routes.", "lab_check": "This sort missed its lab check, of activation energies in metals. Differences between guests in one metal were off by 0.41 eV, or 148% of their measured size. Differences between metals' self-diffusion were off by 0.50 eV, or 54% of their measured size. Most guests' measurements are of the triple product, which includes segregation, and were compared with the route's top over the guest in the perfect crystal. The median of three of our higher-energy boundaries stood for a polycrystal. Each was taken in its easiest direction, though a real polycrystal needs the harder ones too.", "clean_boundary": {"method": "r²SCAN", "crystal": "fcc", "sigma": 7, "disorientation_deg": 38.21, "energy_J_m2": 1.521, "excess_volume_A": 0.28, "work_of_separation_J_m2": 4.77, "roomiest_hole_radius_A": 2.17, "roomiest_hole_radius_in_the_bulk_A": 1.92, "repeat_in_coincidence_cells": 1, "found_by": "A search of 1,725 trials on interatomic potentials, ranked by the learned PET-MAD, varied the grains' slide, the boundary's number of atoms and its repeat, at the crystal's composition. r²SCAN relaxed the lowest candidates, and this is the lowest of those that ended soundly, or the simplest that ties with it."}, "in_the_perfect_crystal": [{"defect": "C on a site", "searched": {"PET-MAD": {"starts": 5, "forms": 1}, "r²SCAN": {"forms": 1}}, "forms": [{"form": "A", "C": {"neighbours_A": {"Ir": [1.99, 1.99, 1.99, 1.99, 2.05]}, "next_atom_beyond_those_A": 3.32, "Voronoi_volume_A3": 11.3, "from_the_nearest_Ir_site_A": 1.87, "Bader_charge_e": -0.59}, "over_the_lowest_form_eV": {"r²SCAN": 0.0}}], "lowest_form_over_the_lowest_state_of_C_here_eV": {"r²SCAN": 0.56, "PBEsol": 0.84, "RPBE": 0.58}}, {"defect": "C as an interstitial", "searched": {"PET-MAD": {"starts": 23, "forms": 2, "paths": 8}, "r²SCAN": {"forms": 2, "paths": 1}}, "forms": [{"form": "A", "C": {"neighbours_A": {"Ir": [2.03, 2.03, 2.03, 2.03, 2.03, 2.03]}, "next_atom_beyond_those_A": 3.37, "Voronoi_volume_A3": 8.4, "Bader_charge_e": -0.67}, "over_the_lowest_form_eV": {"r²SCAN": 0.0}}, {"form": "B", "C": {"neighbours_A": {"Ir": [1.9, 1.9, 1.9, 1.9]}, "next_atom_beyond_those_A": 3.2, "Voronoi_volume_A3": 10.2, "Bader_charge_e": -0.52}, "over_the_lowest_form_eV": {"r²SCAN": 0.63}}], "lowest_form_over_the_lowest_state_of_C_here_eV": {"r²SCAN": 0.0, "PBEsol": 0.0, "RPBE": 0.0}, "main_hops": [{"hop": 1, "between_forms": ["A", "B"], "atoms_that_move_A": [["C", 1.66]], "C_at_the_top": {"neighbours_A": {"Ir": [1.85, 1.85, 1.85]}, "next_atom_beyond_those_A": 2.44, "Voronoi_volume_A3": 9.5, "Bader_charge_e": -0.49}, "top_over_its_two_ends_eV": {"r²SCAN": [1.55, 0.92]}, "top_over_the_lowest_form_eV": {"r²SCAN": 1.55}}], "lowest_route_in_any_direction": {"hops_in_a_repeat": 2, "repeat_A": 2.72, "highest_hop": 1, "migration_barrier_eV": {"r²SCAN": 1.55, "PBEsol": 1.73, "RPBE": 1.49}}}], "at_the_boundary": [{"defect": "C on a site", "searched": {"PET-MAD": {"starts": 24, "forms": 11}, "r²SCAN": {"forms": 2}}, "forms": [{"form": "A", "C": {"height_A": 0.48, "neighbours_A": {"Ir": [1.98, 1.99, 2.0, 2.08]}, "next_atom_beyond_those_A": 2.64, "Voronoi_volume_A3": 11.7, "from_the_nearest_Ir_site_A": 1.11, "Bader_charge_e": -0.48}, "host_atoms_well_off_their_sites": 1, "over_the_lowest_form_eV": {"r²SCAN": 0.0}}], "lowest_form_over_the_lowest_state_of_C_here_eV": {"r²SCAN": 0.83, "PBEsol": 0.9, "RPBE": 0.8}}, {"defect": "C as an interstitial", "searched": {"PET-MAD": {"starts": 83, "forms": 27, "paths": 187}, "r²SCAN": {"forms": 6, "paths": 8, "further_tops_looked_at": 6}}, "forms": [{"form": "A", "C": {"height_A": 0.91, "neighbours_A": {"Ir": [1.98, 1.99, 2.0, 2.02, 2.05]}, "next_atom_beyond_those_A": 3.0, "Voronoi_volume_A3": 10.2, "Bader_charge_e": -0.58}, "over_the_lowest_form_eV": {"r²SCAN": 0.0}}, {"form": "B", "C": {"height_A": 0.38, "neighbours_A": {"Ir": [1.96, 1.99, 1.99, 2.02, 2.22]}, "next_atom_beyond_those_A": 2.93, "Voronoi_volume_A3": 10.5, "Bader_charge_e": -0.59}, "over_the_lowest_form_eV": {"r²SCAN": 0.12}}, {"form": "C", "C": {"height_A": 0.35, "neighbours_A": {"Ir": [2.03, 2.04, 2.06, 2.07, 2.08]}, "next_atom_beyond_those_A": 2.82, "Voronoi_volume_A3": 10.2, "Bader_charge_e": -0.57}, "over_the_lowest_form_eV": {"r²SCAN": 0.47}}, {"form": "D", "C": {"height_A": 0.21, "neighbours_A": {"Ir": [1.94, 1.98, 2.0, 2.02, 2.1]}, "next_atom_beyond_those_A": 3.11, "Voronoi_volume_A3": 10.3, "Bader_charge_e": -0.61}, "over_the_lowest_form_eV": {"r²SCAN": 0.75}}, {"form": "E", "C": {"height_A": 0.67, "neighbours_A": {"Ir": [2.05, 2.05, 2.07, 2.11, 2.19]}, "next_atom_beyond_those_A": 2.51, "Voronoi_volume_A3": 10.0, "Bader_charge_e": -0.57}, "over_the_lowest_form_eV": {"r²SCAN": 0.77}}], "lowest_form_over_the_lowest_state_of_C_here_eV": {"r²SCAN": 0.0, "PBEsol": 0.0, "RPBE": 0.0}, "main_hops": [{"hop": 1, "between_forms": ["B", "A"], "atoms_that_move_A": [["C", 1.39]], "C_at_the_top": {"height_A": 0.58, "neighbours_A": {"Ir": [1.89, 1.93, 1.95]}, "next_atom_beyond_those_A": 2.27, "Voronoi_volume_A3": 10.6, "Bader_charge_e": -0.54}, "top_over_its_two_ends_eV": {"r²SCAN": [0.33, 0.45]}, "top_over_the_lowest_form_eV": {"r²SCAN": 0.45}}, {"hop": 2, "between_forms": ["B", "C"], "atoms_that_move_A": [["C", 1.03]], "C_at_the_top": {"height_A": 0.1, "neighbours_A": {"Ir": [1.97, 1.99, 2.0, 2.07]}, "next_atom_beyond_those_A": 2.4, "Voronoi_volume_A3": 10.5, "Bader_charge_e": -0.57}, "top_over_its_two_ends_eV": {"r²SCAN": [0.46, 0.11]}, "top_over_the_lowest_form_eV": {"r²SCAN": 0.58}}, {"hop": 3, "between_forms": ["A", "C"], "atoms_that_move_A": [["C", 1.66]], "C_at_the_top": {"height_A": 0.69, "neighbours_A": {"Ir": [1.92, 1.92, 1.98]}, "next_atom_beyond_those_A": 2.29, "Voronoi_volume_A3": 10.7, "Bader_charge_e": -0.51}, "top_over_its_two_ends_eV": {"r²SCAN": [0.69, 0.22]}, "top_over_the_lowest_form_eV": {"r²SCAN": 0.69}}, {"hop": 4, "between_forms": ["C", "E"], "atoms_that_move_A": [["C", 1.1]], "C_at_the_top": {"height_A": 0.56, "neighbours_A": {"Ir": [2.07, 2.11, 2.15, 2.15, 2.36, 2.41, 2.47]}, "next_atom_beyond_those_A": 2.83, "Voronoi_volume_A3": 10.1, "Bader_charge_e": -0.58}, "top_over_its_two_ends_eV": {"r²SCAN": [0.36, 0.06]}, "top_over_the_lowest_form_eV": {"r²SCAN": 0.83}}, {"hop": 5, "between_forms": ["A", "D"], "atoms_that_move_A": [["C", 1.69]], "C_at_the_top": {"height_A": 0.38, "neighbours_A": {"Ir": [1.88, 1.9, 1.99, 2.0]}, "next_atom_beyond_those_A": 2.64, "Voronoi_volume_A3": 10.4, "Bader_charge_e": -0.55}, "top_over_its_two_ends_eV": {"r²SCAN": [1.0, 0.25]}, "top_over_the_lowest_form_eV": {"r²SCAN": 1.0}}, {"hop": 6, "between_forms": ["E", "D"], "atoms_that_move_A": [["C", 1.32]], "C_at_the_top": {"height_A": 0.38, "neighbours_A": {"Ir": [1.95, 1.97, 1.99, 2.09]}, "next_atom_beyond_those_A": 2.5, "Voronoi_volume_A3": 10.3, "Bader_charge_e": -0.56}, "top_over_its_two_ends_eV": {"r²SCAN": [0.35, 0.37]}, "top_over_the_lowest_form_eV": {"r²SCAN": 1.12}}], "lowest_route_along_[-111]": {"hops_in_a_repeat": 6, "repeat_A": {"[-111]": 6.66, "[1-45]": 0.0}, "highest_hop": 3, "migration_barrier_eV": {"r²SCAN": 0.69, "PBEsol": 0.67, "RPBE": 0.65}}, "lowest_route_along_[1-45]": {"hops_in_a_repeat": 4, "repeat_A": {"[-111]": 2.22, "[1-45]": 4.15}, "highest_hop": 6, "migration_barrier_eV": {"r²SCAN": 1.12, "PBEsol": 1.05, "RPBE": 1.05}}}], "result": {"in the perfect crystal": {"carried_in_r²SCAN_by": "C as an interstitial", "activation_energy_eV": {"r²SCAN": 1.55, "PBEsol": 1.73, "RPBE": 1.49}}, "along [-111]": {"carried_in_r²SCAN_by": "C as an interstitial", "activation_energy_eV": {"r²SCAN": 0.69, "PBEsol": 0.67, "RPBE": 0.65}}, "along [1-45]": {"carried_in_r²SCAN_by": "C as an interstitial", "activation_energy_eV": {"r²SCAN": 1.12, "PBEsol": 1.05, "RPBE": 1.05}}, "segregation_energy_eV_negative_if_bound": {"r²SCAN": -1.44, "PBEsol": -1.38, "RPBE": -1.28}, "easiest_top_over_the_lowest_state_in_the_perfect_crystal_eV": {"r²SCAN": -0.75, "PBEsol": -0.71, "RPBE": -0.63}, "easiest_direction_less_the_perfect_crystal_eV": {"r²SCAN": -0.86, "PBEsol": -1.06, "RPBE": -0.84}, "agreement": "The methods agree on the sign. In r²SCAN, PBEsol and RPBE the activation energy is lower along the boundary. They span 0.22 eV, or 21% of the largest.", "with_the_segregation_energy_counted": {"about": "That difference plus the segregation energy is the change in the activation energy of the flux of C, while it's dilute and in equilibrium with the perfect crystal. A strongly bound one soon fills its sites, and then gains less.", "easiest_direction_less_the_perfect_crystal_eV": {"r²SCAN": -2.3, "PBEsol": -2.44, "RPBE": -2.11}, "agreement": "The methods agree on the sign. In r²SCAN, PBEsol and RPBE that flux has a lower activation energy along the boundary. They span 0.33 eV, or 14% of the largest."}, "log10_rates": {"about": "The common logarithm of (kT/h) exp(−E/kT), per second, with that activation energy as E. The prefactor is assumed, and entropies and correlation are left out, so it may be off by a few powers of ten.", "at_100_C": {"easiest direction": {"r²SCAN": 3.6, "PBEsol": 3.8, "RPBE": 4.1, "spread": 0.5}, "perfect crystal": {"r²SCAN": -8.0, "PBEsol": -10.5, "RPBE": -7.2, "spread": 3.3}}, "at_400_C": {"easiest direction": {"r²SCAN": 8.0, "PBEsol": 8.1, "RPBE": 8.3, "spread": 0.3}, "perfect crystal": {"r²SCAN": 1.5, "PBEsol": 0.2, "RPBE": 2.0, "spread": 1.8}}}}, "structures": {"of": "C as an interstitial, at the boundary, relaxed in r²SCAN", "cell_A": [[8.8796, -4.1531, 0.0], [2.2199, 8.3061, 0.0], [0.0, 0.0, 25.2326]], "boundary_at_z_A": 12.62, "symbols": "Ir Ir Ir Ir Ir Ir Ir Ir Ir Ir Ir Ir Ir Ir Ir Ir Ir Ir Ir Ir Ir Ir Ir Ir Ir Ir Ir Ir Ir Ir Ir Ir Ir Ir Ir Ir Ir Ir Ir Ir Ir Ir Ir Ir Ir Ir Ir Ir Ir Ir Ir Ir Ir Ir Ir Ir Ir Ir Ir Ir Ir Ir Ir Ir Ir Ir Ir Ir Ir Ir Ir Ir Ir Ir Ir Ir Ir Ir Ir Ir Ir Ir Ir Ir Ir Ir Ir Ir Ir Ir Ir Ir Ir Ir Ir Ir Ir Ir Ir Ir Ir Ir Ir Ir Ir Ir Ir Ir Ir Ir Ir Ir Ir Ir Ir Ir Ir Ir Ir Ir Ir Ir Ir Ir Ir Ir Ir Ir Ir Ir Ir Ir Ir Ir Ir Ir Ir Ir Ir Ir Ir Ir Ir Ir C", "lowest_form_A": [[1.6, 5.79, 0.54], [1.78, 3.28, 0.89], [-0.57, 4.53, 1.4], [-0.59, 1.93, 1.96], [0.52, 6.08, 23.27], [2.76, 4.53, 23.83], [-1.55, 3.28, 24.35], [0.5, 1.64, 24.7], [8.26, 5.79, 0.54], [8.44, 3.28, 0.89], [6.08, 4.53, 1.4], [6.07, 1.93, 1.96], [7.18, 6.08, 23.27], [9.41, 4.53, 23.83], [5.11, 3.28, 24.35], [7.15, 1.64, 24.7], [6.04, 9.94, 0.54], [6.22, 7.43, 0.89], [3.86, 8.68, 1.4], [3.85, 6.08, 1.96], [4.96, 10.23, 23.27], [7.19, 8.68, 23.83], [2.89, 7.43, 24.35], [4.93, 5.79, 24.7], [1.67, 7.56, 2.46], [1.66, 4.88, 2.97], [1.66, 2.22, 3.46], [-0.55, 3.71, 3.98], [3.88, 5.19, 4.5], [1.67, 6.66, 5.02], [1.67, 3.99, 5.54], [-0.57, 5.48, 6.02], [-0.55, 2.82, 6.56], [3.88, 4.31, 7.06], [1.65, 5.8, 7.54], [1.67, 3.11, 8.1], [-0.57, 4.59, 8.56], [-0.55, 1.92, 9.08], [1.68, 7.59, 9.6], [1.72, 4.86, 10.1], [1.7, 2.2, 10.67], [-0.59, 3.62, 11.12], [3.83, 5.05, 11.71], [1.78, 6.74, 12.12], [0.64, 2.52, 13.18], [0.53, 5.11, 13.68], [2.83, 3.77, 14.04], [2.82, 6.39, 14.6], [0.56, 0.75, 15.11], [0.57, 3.4, 15.64], [0.57, 6.11, 16.16], [2.78, 4.6, 16.64], [-1.65, 3.12, 17.14], [0.56, 1.63, 17.69], [0.56, 4.32, 18.19], [2.79, 2.83, 18.67], [2.78, 5.48, 19.21], [-1.66, 4.0, 19.7], [0.56, 2.52, 20.2], [0.56, 5.19, 20.74], [2.78, 3.71, 21.24], [2.77, 6.37, 21.77], [0.55, 0.73, 22.26], [0.56, 3.41, 22.77], [8.33, 7.57, 2.46], [8.32, 4.89, 2.97], [8.31, 2.22, 3.46], [6.11, 3.71, 3.99], [10.54, 5.19, 4.5], [8.33, 6.67, 5.03], [8.33, 3.99, 5.53], [6.09, 5.48, 6.02], [6.11, 2.82, 6.57], [10.54, 4.31, 7.04], [8.32, 5.79, 7.55], [8.33, 3.11, 8.08], [6.1, 4.6, 8.6], [6.11, 1.94, 9.12], [8.31, 7.56, 9.62], [8.33, 4.88, 10.12], [8.26, 2.28, 10.66], [6.12, 3.78, 11.22], [10.47, 5.08, 11.68], [8.36, 6.66, 12.08], [7.26, 2.51, 13.19], [7.11, 5.03, 13.52], [9.46, 3.78, 14.06], [9.48, 6.39, 14.58], [7.22, 0.74, 15.12], [7.23, 3.43, 15.62], [7.23, 6.1, 16.1], [9.44, 4.61, 16.64], [5.0, 3.12, 17.14], [7.22, 1.65, 17.68], [7.22, 4.32, 18.19], [9.45, 2.84, 18.69], [9.43, 5.48, 19.22], [5.0, 4.0, 19.7], [7.22, 2.52, 20.2], [7.22, 5.19, 20.74], [9.44, 3.71, 21.25], [9.43, 6.37, 21.77], [7.21, 0.74, 22.26], [7.22, 3.42, 22.77], [6.11, 11.72, 2.46], [6.1, 9.04, 2.97], [6.1, 6.37, 3.47], [3.89, 7.86, 3.99], [8.32, 9.34, 4.5], [6.11, 10.82, 5.03], [6.11, 8.15, 5.54], [3.88, 9.63, 6.02], [3.89, 6.97, 6.56], [8.32, 8.47, 7.05], [6.1, 9.94, 7.56], [6.1, 7.26, 8.09], [3.89, 8.74, 8.6], [3.89, 6.08, 9.13], [6.12, 11.71, 9.63], [6.11, 9.04, 10.13], [6.12, 6.38, 10.66], [3.93, 7.92, 11.21], [8.21, 9.19, 11.72], [6.17, 10.82, 12.08], [5.07, 6.68, 13.17], [4.91, 9.2, 13.53], [7.25, 7.93, 14.04], [7.25, 10.53, 14.59], [5.01, 4.9, 15.11], [5.02, 7.58, 15.61], [5.01, 10.24, 16.11], [7.23, 8.76, 16.64], [2.79, 7.28, 17.14], [5.0, 5.8, 17.68], [5.0, 8.47, 18.18], [7.23, 6.98, 18.66], [7.21, 9.64, 19.21], [2.79, 8.15, 19.7], [5.01, 6.67, 20.2], [5.0, 9.35, 20.74], [7.22, 7.86, 21.24], [7.21, 10.53, 21.77], [4.99, 4.89, 22.26], [5.0, 7.57, 22.77], [0.52, 5.18, 11.7]], "top_of_the_easiest_route_A": [[1.6, 5.79, 0.54], [1.78, 3.28, 0.89], [-0.57, 4.53, 1.4], [-0.59, 1.93, 1.96], [0.52, 6.08, 23.27], [2.76, 4.53, 23.83], [-1.55, 3.28, 24.35], [0.5, 1.64, 24.7], [8.26, 5.79, 0.54], [8.44, 3.28, 0.89], [6.08, 4.53, 1.4], [6.07, 1.93, 1.96], [7.18, 6.08, 23.27], [9.41, 4.53, 23.83], [5.11, 3.28, 24.35], [7.15, 1.64, 24.7], [6.04, 9.94, 0.54], [6.22, 7.43, 0.89], [3.86, 8.68, 1.4], [3.85, 6.08, 1.96], [4.96, 10.23, 23.27], [7.19, 8.68, 23.83], [2.89, 7.43, 24.35], [4.93, 5.79, 24.7], [1.67, 7.56, 2.47], [1.65, 4.88, 2.97], [1.65, 2.21, 3.46], [-0.56, 3.71, 3.99], [3.87, 5.18, 4.5], [1.66, 6.66, 5.01], [1.66, 3.98, 5.54], [-0.58, 5.47, 6.02], [-0.55, 2.81, 6.56], [3.87, 4.3, 7.06], [1.64, 5.78, 7.55], [1.67, 3.11, 8.1], [-0.58, 4.59, 8.56], [-0.56, 1.89, 9.06], [1.65, 7.56, 9.62], [1.68, 4.84, 10.19], [1.7, 2.17, 10.64], [-0.66, 3.59, 11.06], [3.85, 5.05, 11.7], [1.75, 6.72, 12.08], [0.65, 2.59, 13.13], [0.57, 5.17, 13.72], [2.87, 3.77, 14.07], [2.84, 6.4, 14.59], [0.58, 0.78, 15.1], [0.59, 3.41, 15.65], [0.58, 6.13, 16.19], [2.8, 4.61, 16.64], [-1.64, 3.13, 17.14], [0.57, 1.64, 17.68], [0.57, 4.32, 18.19], [2.8, 2.83, 18.67], [2.78, 5.49, 19.22], [-1.65, 4.0, 19.7], [0.57, 2.52, 20.2], [0.56, 5.2, 20.74], [2.79, 3.72, 21.24], [2.77, 6.38, 21.77], [0.55, 0.74, 22.26], [0.56, 3.42, 22.77], [8.33, 7.56, 2.47], [8.31, 4.88, 2.97], [8.31, 2.21, 3.46], [6.1, 3.7, 3.99], [10.54, 5.18, 4.49], [8.32, 6.66, 5.03], [8.32, 3.98, 5.53], [6.08, 5.47, 6.02], [6.1, 2.82, 6.57], [10.53, 4.29, 7.04], [8.3, 5.77, 7.55], [8.32, 3.1, 8.09], [6.09, 4.58, 8.6], [6.11, 1.92, 9.13], [8.26, 7.55, 9.6], [8.31, 4.87, 10.13], [8.31, 2.24, 10.65], [6.14, 3.75, 11.22], [10.44, 5.06, 11.71], [8.34, 6.66, 12.07], [7.3, 2.5, 13.17], [7.12, 5.02, 13.52], [9.48, 3.78, 14.04], [9.49, 6.41, 14.57], [7.24, 0.76, 15.12], [7.25, 3.43, 15.62], [7.25, 6.1, 16.1], [9.45, 4.62, 16.63], [5.02, 3.13, 17.14], [7.23, 1.66, 17.69], [7.23, 4.33, 18.18], [9.46, 2.85, 18.7], [9.44, 5.49, 19.22], [5.01, 4.0, 19.69], [7.23, 2.53, 20.21], [7.22, 5.2, 20.74], [9.44, 3.72, 21.25], [9.43, 6.38, 21.77], [7.21, 0.74, 22.26], [7.22, 3.42, 22.77], [6.11, 11.72, 2.46], [6.09, 9.04, 2.97], [6.09, 6.37, 3.47], [3.88, 7.86, 3.99], [8.31, 9.34, 4.5], [6.1, 10.82, 5.03], [6.1, 8.14, 5.54], [3.87, 9.62, 6.02], [3.88, 6.96, 6.56], [8.31, 8.46, 7.05], [6.09, 9.93, 7.56], [6.07, 7.24, 8.08], [3.87, 8.72, 8.6], [3.86, 6.06, 9.13], [6.12, 11.7, 9.63], [6.1, 9.03, 10.12], [6.1, 6.37, 10.65], [3.91, 7.92, 11.22], [8.24, 9.2, 11.7], [6.18, 10.82, 12.07], [5.09, 6.68, 13.17], [4.91, 9.21, 13.52], [7.26, 7.94, 14.04], [7.27, 10.54, 14.58], [5.03, 4.92, 15.12], [5.03, 7.59, 15.61], [5.03, 10.25, 16.11], [7.24, 8.77, 16.64], [2.8, 7.29, 17.14], [5.01, 5.81, 17.68], [5.01, 8.48, 18.18], [7.24, 6.99, 18.66], [7.22, 9.65, 19.21], [2.8, 8.15, 19.7], [5.01, 6.68, 20.2], [5.0, 9.35, 20.74], [7.23, 7.87, 21.24], [7.21, 10.53, 21.77], [4.99, 4.89, 22.26], [5.0, 7.57, 22.77], [0.78, 4.53, 11.93]]}, "run_times": ["search for forms and paths on the learned potential PET-MAD, 16 runs (108 to 145 atoms): 2 to 492 s each on 8 vCPUs (AMD EPYC, Intel Xeon).", "search for forms and paths on the learned potential PET-MAD (145 atoms): 2,131 s on 16 vCPUs (AMD EPYC).", "r²SCAN relaxations of forms, paths and saddles in the DFT code, 19 runs (144 to 145 atoms): 325 to 2,963 s each on 16 vCPUs (AMD EPYC, Intel Xeon).", "r²SCAN single point, with a search for lower electronic states, in the DFT code, 8 runs (108 to 145 atoms): 472 to 2,279 s each on 16 vCPUs (AMD EPYC, AMD EPYC 9755, Intel Xeon, Intel Xeon 6975P-C).", "PBEsol stresses of the perfect crystal, for its lattice, in the DFT code (1 atoms): 5 s on 16 vCPUs (AMD EPYC).", "PBEsol single point, with a search for lower electronic states, in the DFT code, 3 runs (108 to 144 atoms): 110 to 748 s each on 16 vCPUs (AMD EPYC, AMD EPYC 9755).", "RPBE stresses of the perfect crystal, for its lattice, in the DFT code (1 atoms): 5 s on 16 vCPUs (AMD EPYC).", "RPBE single point, with a search for lower electronic states, in the DFT code, 3 runs (108 to 144 atoms): 113 to 842 s each on 16 vCPUs (AMD EPYC, AMD EPYC 9755, Intel Xeon).", "r²SCAN single point, with a search for lower electronic states, in the DFT code, 8 runs (145 atoms): 59 to 77 s each on one H100.", "PBEsol single point, with a search for lower electronic states, in the DFT code, 6 runs (108 to 145 atoms): 20 to 29 s each on one H100.", "RPBE single point, with a search for lower electronic states, in the DFT code, 6 runs (108 to 145 atoms): 21 to 28 s each on one H100.", "r²SCAN single point, with a search for lower electronic states, in the DFT code, 2 runs (108 to 144 atoms): 49 to 57 s each on one H200.", "r²SCAN relaxations of forms, paths and saddles in the DFT code, 4 runs (108 to 109 atoms): 224 to 365 s each on 8 vCPUs (AMD EPYC)."]}